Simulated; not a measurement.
{"property": "cleavage with guests", "host": "MoSi2", "host_structure": "C11b", "plane": "(0 0 1)", "guest": "Ir on Mo sites", "coverage": "2.44 per nm², which is 1 in 4 of the plane's own cells", "series": ["The cleavage of C11b MoSi2 on (0 0 1), with guests on Mo sites, 1 in 4 cells", "The cleavage of C11b MoSi2 on (0 0 1), with Ir on Mo sites"], "definition": "The guests lie in an ordered sheet at the cut. The work of separation is the energy to part the crystal at a cut, per unit area, and so is the sum of the two new faces' energies. The rigid one moves the two sides apart with no atom relaxed, and the traction is its slope with the opening. The relaxed work's change for each guest is the guest's energy on the new face less that in the crystal, which is the segregation energy in Rice and Wang's theory of embrittlement. A negative one weakens the crystal. The number of guests is fixed, as in a fast fracture, and every cell is neutral. The relaxed work takes them from their lowest form in the crystal to their lowest on a face, and the rigid one parts the crystal as it has relaxed around them. The rigid values are those of one cut. The cut one layer further along, or one that leaves the guests on the other half, can be weaker. Other defects of the same atoms in the crystal, such as an interstitial guest beside a vacancy, weren't searched, and may be lower. The z axis is the plane's normal, so a slab's upper face is (0 0 1).", "method": "r²SCAN in VASP 6.6.1 (a patched build), on 36 sites that are 11.7 Å thick, in a cell of 6.40 × 6.40 Å, with about 12.5 Å of vacuum once they're apart. The learned potential PET-MAD ranked the plane's cuts, of which r²SCAN's lowest was taken, and searched the clean faces for a reconstruction in this cell. It then relaxed the guest from the faces' outermost Mo sites, and from each sort of Mo site in the crystal, in 22 relaxations. r²SCAN relaxed the lowest forms, and every value and structure here is DFT's. In the crystal the plane's lattice and the cell's lean were held, and its height relaxed on the coarser mesh, so the traction at no opening isn't quite zero. Moments were tried with the guest in the crystal and on a face. In the guest's relaxations, the host's own atoms were given moments only on a face whose clean form has some. Proposed forms in which a layer peels off were left out, since in a metastable crystal they begin another phase. So were clean faces on which the search's heat or hard shakes had put an atom on another element's site, or sunk one metal below another, which takes diffusion. The slab's middle, with 12 of its atoms, was held as in the crystal. The rest was relaxed on 16 k-points, and the energy is on 49 k-points, with Methfessel–Paxton smearing of 0.2 eV and, where its faces differ, a dipole correction. A relaxation had that only if the slab has a gap and its two vacuum levels differ by over 1 eV. The closed cell has the same points in the plane, and its cut was opened by lengthening its third vector, with fewer points along that as it opens, which can move the curve's tail by up to 3% of the work. All values are from plane waves to 600 eV and the PAW datasets Mo_sv_GW, Si and Ir_sv_GW. Stresses were corrected for the basis's Pulay stress. Moments, parallel on each face, were tried on any d elements among the atoms that lose bonds. A magnetic state is given if it's over 4 meV lower, so where moments are just setting in, a traction can be too high by a few per cent of the peak. PBEsol, RPBE and r²SCAN+rVV10 repeated the key energies, and the traction at r²SCAN's peak, as single points on its structures, strained to their own lattices, but for r²SCAN+rVV10, which is on r²SCAN's. The other functionals had the starting moments of r²SCAN's magnetic states, and tried no others. Bader's charges are from critic2. Neighbours are listed out to 3.14 Å, or to 1.22 times the nearest one's distance if that is more, and gaps are those on the k-mesh. There is no spin–orbit coupling, zero-point motion or temperature.", "known_errors": "Values of this sort haven't been checked against measurements. In a few tests, a finer k-mesh, a thicker slab or single points in a second code, our DFT code, moved a guest's change in the relaxed work by about 0.01 eV, or under 1% of its cell's work. A harder search of 9 random cases moved none by over 0.01 eV. Those forms are included, but a face, or a guest on a site, may have a lower one too. The changes in the rigid work and the traction depend far more on the guest's form, and on how it lies to the cut: with N in AlN, two equally low forms give the first as 0.0 and −1.0 eV. ", "change_in_the_relaxed_work_eV_per_guest": {"r2SCAN": -1.5, "PBEsol": -1.35, "RPBE": -1.34, "r2SCAN+rVV10": -1.49}, "agreement_on_that_change": "The methods agree on the sign. They span 0.16 eV, or 11% of their mean size.", "change_in_the_relaxed_work_percent": {"r2SCAN": -11.9, "PBEsol": -10.1, "RPBE": -11.8, "r2SCAN+rVV10": -10.7}, "change_in_the_rigid_work_eV_per_guest": {"r2SCAN": -1.3, "PBEsol": -1.28, "RPBE": -1.21, "r2SCAN+rVV10": -1.3}, "change_in_the_peak_traction_percent": {"r2SCAN": -6.0, "PBEsol": -6.1, "RPBE": -6.4, "r2SCAN+rVV10": -5.9}, "agreement_on_the_traction's_change": "The methods agree on the sign. They span 0.5 percentage points, or 8% of their mean size.", "relaxed_work_of_separation_J_per_m2": {"with_guests": {"r2SCAN": 4.34, "PBEsol": 4.74, "RPBE": 3.83, "r2SCAN+rVV10": 4.89}, "clean": {"r2SCAN": 4.93, "PBEsol": 5.27, "RPBE": 4.35, "r2SCAN+rVV10": 5.48}}, "peak_traction_GPa": {"with_guests": {"r2SCAN": 33.2, "PBEsol": 33.6, "RPBE": 30.1, "r2SCAN+rVV10": 34.2}, "clean": {"r2SCAN": 35.4, "PBEsol": 35.8, "RPBE": 32.2, "r2SCAN+rVV10": 36.3}}, "cut": {"bonds_broken_in_the_cell": "8 Mo–Si of 2.62 Å, 16 Si–Si of 2.63 Å", "outermost_atoms": "4 Si on both faces", "gap_between_its_atomic_planes_ang": 1.33}, "perfect_crystal_r2SCAN": {"space_group": "I4/mmm (139)", "conventional_cell_to_which_the_indices_refer": {"a_ang": 3.202, "c_ang": 7.817}, "atoms": [{"element": "Si", "neighbours_ang": "1 Si at 2.575, 4 Mo at 2.605, 1 Mo at 2.621, 4 Si at 2.628", "bader_charge_e": -0.05}, {"element": "Mo", "neighbours_ang": "8 Si at 2.605, 2 Si at 2.621", "bader_charge_e": 0.09}]}, "guest_in_the_crystal_r2SCAN": {"distance_from_the_cut's_middle_ang": 1.96, "neighbours_ang": "8 Si at 2.630, 2 Si at 2.658, 4 Mo at 3.202", "bader_charge_e": -1.37, "expansion_along_the_normal_ang": -0.01, "starts_on_the_coarser_mesh": [{"start": "one of the search's", "ended": "as the one given"}], "structure": {"cell_ang": [[6.404, 0.0, 0.0], [0.0, 6.404, 0.0], [-1.601, -1.601, 11.712]], "atoms_ang": ["Si 0.000 0.001 0.646", "Mo 1.597 -1.605 1.938", "Si 0.003 -0.003 3.239", "Si 1.603 -1.599 4.566", "Mo 3.207 -3.205 5.866", "Si 1.601 -1.601 7.122", "Si 3.186 -3.185 8.461", "Si 3.185 -3.186 11.058", "Si 0.001 3.203 0.706", "Mo 1.596 1.604 1.942", "Si 0.002 3.204 3.254", "Si 1.604 1.598 4.569", "Mo 3.206 0.004 5.870", "Si 1.600 1.601 7.162", "Si 3.187 -0.015 8.461", "Mo 4.803 -1.601 9.760", "Si 3.185 -0.017 11.060", "Si 3.202 0.000 0.685", "Mo 4.806 -1.606 1.942", "Si 3.200 -0.002 3.242", "Si 4.800 -1.598 4.569", "Mo 6.400 -3.206 5.864", "Si 4.803 -1.602 7.162", "Si 6.421 -3.185 8.460", "Mo 8.005 -4.803 9.760", "Si 6.419 -3.187 11.058", "Si 3.203 3.202 0.646", "Mo 4.807 1.605 1.944", "Si 3.199 3.205 3.239", "Si 4.801 1.599 4.554", "Mo 6.401 0.005 5.866", "Si 4.802 1.600 7.102", "Si 6.421 -0.016 8.461", "Mo 8.005 -1.601 9.760", "Si 6.420 -0.017 11.058", "Ir 4.803 -4.803 9.760"]}}, "guest_on_a_face_r2SCAN": {"face": "upper", "height_over_the_host's_outermost_atom_ang": -1.55, "neighbours_ang": "1 Si at 2.378, 4 Si at 2.564, 4 Si at 2.584", "bader_charge_e": -1.78, "work_function_eV": {"upper_face": 5.08, "lower_face": 4.6}, "starts_on_the_coarser_mesh": [{"start": "one of the search's", "ended": "as the one given"}], "structure": {"cell_ang": [[6.404, 0.0, 0.0], [0.0, 6.404, 0.0], [0.0, 0.0, 22.9]], "atoms_ang": ["Si 0.000 0.001 6.364", "Mo 1.602 -1.601 7.572", "Si 0.002 0.000 8.851", "Si 1.602 -1.601 10.159", "Mo 3.203 -3.202 11.446", "Si 1.602 -1.601 12.734", "Si 3.148 -3.147 14.069", "Si 3.345 -3.343 16.666", "Si 0.000 3.200 6.364", "Mo 1.602 1.601 7.570", "Si 0.002 3.202 8.851", "Si 1.602 1.601 10.159", "Mo 3.203 0.000 11.446", "Si 1.602 1.601 12.734", "Si 3.148 -0.056 14.069", "Mo 4.804 -1.601 15.346", "Si 3.345 0.141 16.666", "Si 3.205 0.001 6.364", "Mo 4.804 -1.601 7.570", "Si 3.203 0.000 8.851", "Si 4.804 -1.601 10.159", "Mo 6.406 -3.202 11.446", "Si 4.804 -1.601 12.734", "Si 6.461 -3.147 14.069", "Mo 8.007 -4.803 15.346", "Si 6.264 -3.343 16.666", "Si 3.205 3.200 6.364", "Mo 4.804 1.601 7.573", "Si 3.203 3.202 8.851", "Si 4.804 1.601 10.159", "Mo 6.406 0.000 11.446", "Si 4.804 1.601 12.734", "Si 6.461 -0.056 14.069", "Mo 8.007 -1.601 15.380", "Si 6.264 0.141 16.666", "Ir 4.804 -4.803 15.112"]}}, "clean_slab_r2SCAN": {"work_function_eV": 4.6, "largest_move_from_the_crystal's_sites_ang": 0.11}, "rigid_opening_with_guests_r2SCAN": {"columns": ["opening_ang", "energy_J_per_m2", "traction_GPa"], "rows": ["0 | 0.0 | -0.22", "0.25 | 0.383 | 26.2", "0.45 | 0.985 | 32.6", "0.56 | 1.347 | 33.2", "0.65 | 1.645 | 32.9", "0.9 | 2.426 | 28.7", "1.4 | 3.509 | 15.0", "2.2 | 4.198 | 4.42", "apart | 4.53 | –"]}, "rigid_opening_clean_r2SCAN": {"columns": ["opening_ang", "energy_J_per_m2", "traction_GPa"], "rows": ["0 | 0.0 | 0.0", "0.25 | 0.401 | 27.4", "0.45 | 1.034 | 34.5", "0.58 | 1.489 | 35.4", "0.65 | 1.736 | 35.1", "0.9 | 2.577 | 31.8", "1.4 | 3.857 | 18.7", "2.2 | 4.687 | 5.09", "apart | 5.039 | –"]}, "run_times": ["r²SCAN relaxation of the crystal, in VASP (3 atoms): 440 s on 16 vCPUs (AMD EPYC).", "a search of cuts and their faces on the learned potential PET-MAD (9 atoms): 59 s on 16 vCPUs (Intel Xeon).", "r²SCAN relaxation of a slab, in VASP (9 atoms): 159 s on 16 vCPUs (Intel Xeon).", "r²SCAN trial of moments, in VASP (9 atoms): 284 s on 16 vCPUs (AMD EPYC).", "r²SCAN relaxation of a slab, from a shake, in VASP (9 atoms): 330 s on 16 vCPUs (AMD EPYC).", "a search of faces in a wider cell on the learned potential PET-MAD (36 atoms): 459 s on 16 vCPUs (AMD EPYC).", "r²SCAN relaxation of a slab, in VASP, 2 runs (36 atoms): 299 to 2,445 s each on 32 vCPUs (AMD EPYC).", "r²SCAN trial of moments, in VASP, 3 runs (36 atoms): 912 to 1,728 s each on 32 vCPUs (AMD EPYC).", "r²SCAN relaxation of a slab, from a shake, in VASP (36 atoms): 1,895 s on 32 vCPUs (AMD EPYC).", "a search of a guest's sites on the learned potential PET-MAD (36 atoms): 87 s on 16 vCPUs (AMD EPYC).", "r²SCAN single point of the closed cell, in VASP, 3 runs (36 atoms): 225 to 782 s each on 32 vCPUs (AMD EPYC, Intel Xeon).", "r²SCAN single point of a slab, in VASP, 4 runs (36 atoms): 482 to 3,637 s each on 32 vCPUs (AMD EPYC, Intel Xeon).", "r²SCAN single point of a partly opened cut, in VASP, 14 runs (36 atoms): 563 to 891 s each on 32 vCPUs (AMD EPYC, Intel Xeon).", "PBEsol relaxation of the crystal, in VASP (3 atoms): 74 s on 16 vCPUs (AMD EPYC).", "PBEsol single point of the closed cell, in VASP, 2 runs (36 atoms): 348 to 501 s each on 32 vCPUs (AMD EPYC).", "PBEsol single point of a slab, in VASP, 4 runs (36 atoms): 273 to 733 s each on 32 vCPUs (AMD EPYC, Intel Xeon).", "PBEsol single point of a partly opened cut, in VASP, 2 runs (36 atoms): 360 to 374 s each on 32 vCPUs (AMD EPYC, Intel Xeon).", "RPBE relaxation of the crystal, in VASP (3 atoms): 117 s on 16 vCPUs (AMD EPYC).", "RPBE single point of the closed cell, in VASP, 2 runs (36 atoms): 337 to 558 s each on 32 vCPUs (AMD EPYC).", "RPBE single point of a slab, in VASP, 4 runs (36 atoms): 272 to 747 s each on 32 vCPUs (AMD EPYC).", "RPBE single point of a partly opened cut, in VASP, 2 runs (36 atoms): 376 to 656 s each on 32 vCPUs (AMD EPYC, Intel Xeon).", "r²SCAN+rVV10 single point of the closed cell, in VASP, 2 runs (36 atoms): 371 to 602 s each on 32 vCPUs (AMD EPYC, Intel Xeon).", "r²SCAN+rVV10 single point of a slab, in VASP, 4 runs (36 atoms): 496 to 1,317 s each on 32 vCPUs (AMD EPYC, Intel Xeon).", "r²SCAN+rVV10 single point of a partly opened cut, in VASP, 2 runs (36 atoms): 764 to 942 s each on 32 vCPUs (AMD EPYC).", "r²SCAN relaxation of the crystal with its guest, in VASP (36 atoms): 691 s on 32 vCPUs (AMD EPYC)."]}